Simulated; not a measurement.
{"material": "Pm-3m YZn(110) on C2/c GdNbO₄(010)", "family": "metals on semiconductors and insulators", "design": {"substrate": "GdNbO4", "film": "YZn", "fit": 1}, "method": "One abrupt interface between two stoichiometric slabs in vacuum, at 0 K, with the film strained to the substrate. Indices are on the axes of each space group's standard setting. Each crystal was relaxed beforehand in r²SCAN+rVV10 in VASP. The learned potential PET-MAD ranked its faces and endings, and with D3 chose the arrangement, and but for magnetic metals and some other magnets set the film's thinning and inner displacements and each slab's far face, which DFT holds as they are. r²SCAN+rVV10 in our DFT code (PAW, 480 eV, dipole correction) relaxed up to 6 Å on each side of the interface, and the same atoms of each slab alone, for up to three pairs of endings. The values are those of the pair with the highest work of separation less the cost of its two cuts, which is the potential's less what the bare slabs gain in DFT. Band edges are those of the unstrained bulk crystals in HSE06, plus any spin–orbit shift from r²SCAN in VASP, lined up by the atoms' potentials in each slab's middle, and followed to the interface along any field there.", "check_against_measurements": {"summary": "The barriers were compared with published measurements on 249 pairs, whatever face was measured and with a pair's two barriers related by its measured gap, and were 0.45 eV off for electrons and 0.53 for holes (root mean square), with the largest misses on wide gaps. Their differences between two substrates under one metal beat predicting none, though for electrons only narrowly without the gaps of over 5 eV, but those between two metals on one substrate didn't: they were 0.44 eV off against 0.38, though 70% of those measured at 0.2 eV or more had the right sign. The works were compared with those of 62 pairs, mostly from liquid drops on ceramics or glass and then raised by 28% (the median by which the solid metals' calculated surface energies exceed their liquids' measured surface tensions), and were 0.76 J/m² too high on average, most of all on nitrides, SiC and diamond, and their differences were worse than predicting none (1.04 against 0.54 J/m²). The dipole is unchecked. Where two metals' barriers were calculated to differ by 0.65 eV or more, the measured difference was typically a third of that, so a ranking of metals is the calculation's, and may not hold in real contacts. The 25 electron barriers that were calculated at 0.6 eV or less, with 1.5 eV or more for holes, were 0.5 eV too low on average. About a fifth of the library was added after this comparison: most of its magnets, ordered alloys and semimetals, every crystal of over 24 atoms, and those with Pr, Nd or a noble gas. Eleven electron barriers with those metals, seven of them Cr's, were then 0.77 eV off, or 0.43 without Cr on BN, which was 2.2 eV too low. Three more were stopped unfinished.", "properties": {"electron barrier": {"bar": "missed, with an error in a change of substrate of 0.63 eV, against a bar of 0.40 and 1.31 for predicting no change", "least_change_taken_as_resolved": "0.65 eV"}, "hole barrier": {"bar": "missed, with an error in a change of substrate of 0.80 eV, against a bar of 0.40 and 1.71 for predicting no change", "least_change_taken_as_resolved": "0.8 eV"}}, "failed": {"a barrier's change between two metals on one substrate": "an error of 0.44 eV, against a bar of 0.40 and 0.38 for predicting no change", "work of separation": "an error in a change of 1.04 J/m², against a bar of 0.45 and 0.54 for predicting no change"}}, "known_limit": "Against measurements of liquid metals on crystals with a gap, this method's works of separation did worse than predicting no change. They are those of ideal, clean faces, and can be many times the measured ones, above all on diamond, SiC and nitrides. Where our DFT code holds a lanthanide's 4f shell in the core, it uses pslibrary's PAW files with an added f projector. That projector was set by agreement with VASP, so a repeat in VASP isn't wholly independent.", "warnings": ["The 4f electrons of Gd are held in the core, as for a trivalent atom, by pslibrary's PAW files with an added f projector that was set by agreement with VASP.", "Nothing tests how far the two crystals would react in time, or whether this interface could be grown. Other faces, endings or oxygen contents can give very different values."], "substrate": {"formula": "GdNbO4", "space_group": "C2/c", "lattice_lengths_A": [7.089, 11.015, 5.095], "face": "(010)", "cells_in_the_ending": 1, "outer_planes_before_relaxing": "O₂, GdNb at 1.0 Å, O₂ at 2.0 Å, O₂ at 2.7 Å", "on_the_relaxed_bare_face": "each element's outermost atom lies at a depth of 0.0 Å for O, 1.0 Å for Gd and 1.1 Å for Nb", "hse06_gap_eV": 5.19, "r2scan_rvv10_gap_without_spin_orbit_coupling_eV": 4.12, "spin_orbit_coupling_included": true, "bare_ionisation_energy_eV": 8.29, "bare_electron_affinity_eV": 3.11}, "film": {"formula": "YZn", "space_group": "Pm-3m", "lattice_lengths_A": [3.553, 3.553, 3.553], "face": "(110)", "cells_in_the_ending": 1, "outer_planes_before_relaxing": "YZn, YZn at 2.5 Å", "on_the_relaxed_bare_face": "each element's outermost atom lies at a depth of 0.0 Å for Y and 0.0 Å for Zn", "note": "The lattice lengths are the unstrained crystal's, and the bare levels the strained film's.", "bare_work_function_eV": 3.77}, "fit": "3 cells of YZn(110) on 2 of GdNbO₄(010), with [1-10] along [001], in 54.1 Å² and 126 atoms; the film is strained by +4.4% and −3.2% in the plane and −0.4% along its normal", "values": {"electron_barrier_eV": 0.56, "hole_barrier_eV": 4.63, "work_of_separation_J_per_m2": 1.48, "shortest_distance_across_A": 2.17, "interface_dipole_eV": 0.11}, "standard_errors": {}, "definitions": {"electron_barrier_eV": "The substrate's conduction edge less the Fermi level.", "hole_barrier_eV": "The Fermi level less the substrate's valence edge.", "work_of_separation_J_per_m2": "The energy to part the interface into two relaxed slabs, with the film still strained.", "shortest_distance_across_A": "The shortest distance between an atom of the substrate and one of the film.", "interface_dipole_eV": "How far joining raises the film's levels against the substrate's, from where a common vacuum level puts them."}, "search": ["the learned potential PET-MAD, with D3's dispersion, relaxed 32 placings, and has a work of separation of 1.63 J/m² for this one", "GdNbO₄ ends, before relaxing and in one cell of its face, in O₂, GdNb at 1.0 Å, O₂ at 2.0 Å, O₂ at 2.7 Å", "YZn ends, before relaxing and in one cell of its face, in YZn, YZn at 2.5 Å", "the potential has no spin, and was given Y in place of Gd"], "other_endings": [], "bonding": "shortest distance across 2.17 Å (Y–O, the film's atom first); contacts within 1.17 times their covalent radii and 0.7 Å of both atoms' shortest: Y–O 9.2 per nm² at 2.17–2.55 Å, Zn–Gd 5.5 per nm² at 3.14–3.63 Å", "structure": {"cell_A": [[5.095, 0.0, 0.0], [0.795, 10.62, 0.0], [0.0, 0.0, 46.08]], "symbols": "O O Gd Nb O O O O Nb Gd O O O O Gd Nb O O O O Nb Gd O O O O Gd Nb O O O O Nb Gd O O O O Gd Nb O O O O Nb Gd O O O O Gd Nb O O O O Nb Gd O O O O Gd Nb O O O O Nb Gd O O O O Gd Nb O O O O Nb Gd O O O O Gd Nb O O O O Nb Gd O O Y Zn Y Zn Y Zn Y Zn Y Zn Y Zn Y Zn Y Zn Y Zn Y Zn Y Zn Y Zn Y Zn Y Zn Y Zn", "substrate_atoms": 96, "positions_from_the_learned_potential_A": [[5.24, 4.22, 6.56], [2.8, 1.1, 6.56], [1.47, 2.66, 7.55], [3.82, 0.0, 7.6], [3.0, 4.04, 8.42], [5.05, 1.27, 8.42], [2.44, 1.32, 9.24], [0.51, 3.99, 9.24], [1.27, 0.0, 10.01], [4.02, 2.66, 10.25], [5.15, 0.85, 11.12], [2.89, 4.46, 11.12], [2.67, 1.81, 12.0], [0.28, 3.5, 12.0], [4.22, 5.31, 12.89], [1.47, 2.66, 13.14], [0.32, 1.36, 13.96], [2.62, 3.95, 13.96], [5.17, 3.95, 14.67], [2.87, 1.36, 14.67], [4.02, 2.66, 15.49], [1.27, 0.0, 15.73], [2.83, 3.5, 16.63], [5.21, 1.81, 16.63], [5.41, 4.47, 17.51], [2.63, 0.84, 17.51], [1.47, 2.66, 18.4], [3.82, 0.0, 18.65], [3.07, 4.01, 19.47], [4.97, 1.3, 19.47], [2.42, 1.3, 20.17], [0.52, 4.01, 20.17], [1.27, 0.0, 20.99], [4.02, 2.66, 21.24], [0.08, 0.84, 22.14], [2.87, 4.47, 22.14], [2.68, 1.82, 23.04], [0.27, 3.5, 23.03], [4.22, 5.31, 23.81], [1.47, 2.66, 24.15], [0.18, 1.41, 24.95], [2.73, 3.93, 25.0], [5.34, 3.94, 25.66], [2.66, 1.42, 25.69], [4.02, 2.68, 26.31], [1.28, 0.0, 26.69], [3.4, 3.86, 27.72], [4.76, 1.42, 27.53], [5.64, 9.53, 6.56], [3.2, 6.41, 6.56], [1.87, 7.97, 7.55], [4.22, 5.31, 7.6], [3.39, 9.35, 8.42], [5.45, 6.58, 8.42], [2.84, 6.63, 9.24], [0.9, 9.3, 9.24], [1.67, 5.31, 10.01], [4.42, 7.97, 10.25], [5.55, 6.16, 11.12], [3.29, 9.77, 11.12], [3.06, 7.12, 12.0], [0.68, 8.81, 12.0], [4.62, 10.62, 12.89], [1.87, 7.96, 13.14], [0.72, 6.67, 13.96], [3.02, 9.26, 13.96], [5.57, 9.26, 14.67], [3.27, 6.67, 14.67], [4.42, 7.96, 15.49], [1.67, 5.31, 15.73], [3.22, 8.81, 16.63], [5.61, 7.12, 16.63], [5.81, 9.78, 17.51], [3.03, 6.15, 17.51], [1.87, 7.96, 18.4], [4.22, 5.31, 18.65], [3.47, 9.32, 19.47], [5.37, 6.61, 19.47], [2.82, 6.61, 20.17], [0.92, 9.32, 20.17], [1.67, 5.31, 20.99], [4.42, 7.96, 21.24], [0.48, 6.15, 22.14], [3.26, 9.78, 22.14], [3.08, 7.12, 23.01], [0.66, 8.8, 23.03], [3.82, 0.0, 23.81], [1.88, 7.96, 24.12], [0.61, 6.69, 24.96], [3.16, 9.21, 24.93], [5.77, 9.2, 25.67], [3.1, 6.68, 25.63], [4.43, 7.94, 26.28], [1.67, 5.31, 26.65], [3.67, 9.17, 27.49], [5.11, 6.73, 27.6], [4.15, 5.63, 39.52], [1.73, 7.4, 39.48], [1.6, 5.63, 37.05], [4.28, 7.4, 37.09], [4.15, 5.63, 34.57], [1.73, 7.4, 34.57], [1.6, 5.63, 32.1], [4.24, 7.3, 31.95], [4.19, 5.53, 29.31], [1.84, 7.31, 29.77], [4.41, 9.17, 39.52], [1.2, 0.32, 39.48], [1.86, 9.17, 37.05], [3.75, 0.32, 37.09], [4.41, 9.17, 34.57], [1.2, 0.32, 34.57], [1.86, 9.16, 32.1], [3.75, 0.35, 32.0], [4.4, 9.14, 29.56], [1.34, 0.39, 29.85], [3.88, 2.09, 39.52], [1.47, 3.86, 39.48], [1.33, 2.09, 37.05], [4.01, 3.86, 37.09], [3.88, 2.09, 34.57], [1.47, 3.86, 34.57], [1.34, 2.11, 32.15], [4.02, 3.9, 31.96], [3.94, 2.1, 29.5], [1.43, 3.87, 29.81]], "relaxed_positions_A": [[5.24, 4.22, 6.56], [2.8, 1.1, 6.56], [1.47, 2.66, 7.55], [3.82, 0.0, 7.6], [3.0, 4.04, 8.42], [5.05, 1.27, 8.42], [2.44, 1.32, 9.24], [0.51, 3.99, 9.24], [1.27, 0.0, 10.01], [4.02, 2.66, 10.25], [5.15, 0.85, 11.12], [2.89, 4.46, 11.12], [2.67, 1.81, 12.0], [0.28, 3.5, 12.0], [4.22, 5.31, 12.89], [1.47, 2.66, 13.14], [0.32, 1.36, 13.96], [2.62, 3.95, 13.96], [5.17, 3.95, 14.67], [2.87, 1.36, 14.67], [4.02, 2.66, 15.49], [1.27, 0.0, 15.73], [2.83, 3.5, 16.63], [5.21, 1.81, 16.63], [5.41, 4.47, 17.51], [2.63, 0.84, 17.51], [1.47, 2.66, 18.4], [3.82, 0.0, 18.65], [3.07, 4.01, 19.47], [4.97, 1.3, 19.47], [2.42, 1.3, 20.17], [0.52, 4.01, 20.17], [1.27, 0.0, 20.99], [4.02, 2.66, 21.24], [0.08, 0.84, 22.14], [2.87, 4.47, 22.14], [2.67, 1.82, 23.02], [0.28, 3.5, 23.01], [4.21, 5.31, 23.88], [1.47, 2.66, 24.18], [0.18, 1.43, 24.98], [2.72, 3.92, 25.03], [5.34, 3.96, 25.65], [2.65, 1.43, 25.67], [4.01, 2.69, 26.35], [1.28, 0.01, 26.78], [3.45, 3.87, 27.77], [4.63, 1.35, 27.55], [5.64, 9.53, 6.56], [3.2, 6.41, 6.56], [1.87, 7.97, 7.55], [4.22, 5.31, 7.6], [3.39, 9.35, 8.42], [5.45, 6.58, 8.42], [2.84, 6.63, 9.24], [0.9, 9.3, 9.24], [1.67, 5.31, 10.01], [4.42, 7.97, 10.25], [5.55, 6.16, 11.12], [3.29, 9.77, 11.12], [3.06, 7.12, 12.0], [0.68, 8.81, 12.0], [4.62, 10.62, 12.89], [1.87, 7.96, 13.14], [0.72, 6.67, 13.96], [3.02, 9.26, 13.96], [5.57, 9.26, 14.67], [3.27, 6.67, 14.67], [4.42, 7.96, 15.49], [1.67, 5.31, 15.73], [3.22, 8.81, 16.63], [5.61, 7.12, 16.63], [5.81, 9.78, 17.51], [3.03, 6.15, 17.51], [1.87, 7.96, 18.4], [4.22, 5.31, 18.65], [3.47, 9.32, 19.47], [5.37, 6.61, 19.47], [2.82, 6.61, 20.17], [0.92, 9.32, 20.17], [1.67, 5.31, 20.99], [4.42, 7.96, 21.24], [0.48, 6.15, 22.14], [3.26, 9.78, 22.14], [3.06, 7.12, 22.99], [0.68, 8.8, 23.01], [3.82, 0.0, 23.89], [1.87, 7.96, 24.16], [0.61, 6.7, 24.99], [3.16, 9.19, 24.96], [5.79, 9.19, 25.66], [3.08, 6.68, 25.63], [4.43, 7.92, 26.31], [1.67, 5.3, 26.76], [3.81, 9.24, 27.52], [5.01, 6.7, 27.64], [4.16, 5.6, 39.59], [1.75, 7.37, 39.55], [1.61, 5.61, 37.11], [4.29, 7.38, 37.16], [4.16, 5.61, 34.63], [1.75, 7.38, 34.63], [1.61, 5.61, 32.16], [4.25, 7.3, 32.01], [4.19, 5.51, 29.39], [1.85, 7.32, 29.77], [4.43, 9.14, 39.59], [1.21, 0.29, 39.55], [1.88, 9.15, 37.11], [3.76, 0.3, 37.16], [4.43, 9.15, 34.63], [1.21, 0.3, 34.63], [1.86, 9.14, 32.17], [3.74, 0.33, 32.03], [4.4, 9.14, 29.6], [1.35, 0.37, 29.89], [3.9, 2.06, 39.59], [1.48, 3.83, 39.55], [1.35, 2.07, 37.11], [4.03, 3.84, 37.16], [3.9, 2.07, 34.63], [1.48, 3.84, 34.63], [1.35, 2.1, 32.21], [4.05, 3.88, 32.01], [3.95, 2.09, 29.52], [1.41, 3.82, 29.8]], "largest_force_eV_per_A": 0.038}, "run_times": ["structure search with the learned potential PET-MAD and D3 (126 atoms): 243 s on 16 vCPUs (AMD EPYC).", "r²SCAN+rVV10 potentials and edges of a bulk crystal in our DFT code (12 atoms): 18 s on 16 vCPUs (AMD EPYC).", "HSE06 band edges of a bulk crystal in our DFT code (12 atoms): 48 s on 16 vCPUs (AMD EPYC).", "r²SCAN+rVV10 relaxation of a slab in our DFT code, 2 runs (96 to 126 atoms): 280 to 2,405 s each on 16 vCPUs (AMD EPYC).", "r²SCAN+rVV10 single point of a slab in our DFT code, 2 runs (96 to 126 atoms): 470 to 1,408 s each on 16 vCPUs (AMD EPYC, Intel Xeon).", "r²SCAN+rVV10 relaxation of a slab in our DFT code (30 atoms): 20 s on 16 vCPUs (AMD EPYC).", "r²SCAN+rVV10 single point of a slab in our DFT code (30 atoms): 18 s on 16 vCPUs (AMD EPYC)."]}